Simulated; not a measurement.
{"reaction": "VOCl3 + H2O → V(OH)2Cl3", "what": "Addition in the gas: the H–OH bond of H2O adds across V=O, with OH going to V.", "about": "One reaction of two uncharged molecules in the gas. The first is a precursor for atomic layer or chemical vapour deposition, a fragment of one or the product of its earlier exchanges, and the other a co-reactant, etchant, by-product or radical that it may meet. Such reactions run where doses overlap, and are only analogues of those on a surface. The reaction was listed by rule, so the same pair may react faster in another way, and its molecules may never have been made. Each is taken as a monomer, though some, such as BH3 and many of Al's, dimerise. Formulas show which atoms are joined, and no multiple bonds.", "method": {"program": "PySCF 2.15.1, in Gaussian basis sets with density fitting. Elements beyond Kr have scalar-relativistic core potentials, and lighter ones no relativity.", "search": "The learned potential OrbMol-v2 searched each molecule's shapes, conformers and spins. It sought the path from random guesses with the bonds half made, and by drawing the free molecules together, and followed each saddle down on both sides. Isomers of one complex are taken to interconvert freely.", "structures": "The lowest few forms of each molecule and the lowest path's saddles were relaxed in ωB97X-D3(BJ), in def2-TZVP with def2-SVP on C and H. So were that path's intermediates, and the reactants' complex and the deepest one where the potential binds them by over 34 kJ/mol, in one whole spin. That functional also gave the harmonic vibrations (by finite differences), the dipoles, the Mayer bond orders and the Hirshfeld charges, whose free atoms are spherical, spin-restricted Hartree–Fock ones.", "energies": "Single points on those structures in def2-TZVPD, with no counterpoise correction. ωB97M-V is the main method, and each molecule has the spin that is lowest in it. Open shells are unrestricted, and so is a singlet saddle, pair's complex or molecule with a partly filled d shell, where ωB97X-D3(BJ) finds that lower. Those states were tested for stability only in that functional, from which the others start. The d⁰ molecules of Cr, Ru and Os were tested too, unless a doubt says otherwise, but are taken as open shells only where all four functionals prefer that by 8 kJ/mol or more, since exact exchange favours it. Other singlet molecules are restricted and untested. r²SCAN has no exact exchange, and usually puts barriers too low. Spin–orbit coupling is left out, but for the levels of free O, OH and halogen atoms, which are from separate first-order PBE0 runs in our DFT code.", "CCSD(T)": "On restricted Hartree–Fock orbitals with a frozen core, in def2-TZVPP, plus MP2's change on going to def2-QZVPP. It isn't extrapolated to a complete basis. Transition metals' outer s and p shells, and the d shells of Ga to Br and In to I, are correlated in these valence bases with no counterpoise correction, which overbinds their saddles and complexes (by up to 26 kJ/mol, or 39%, in a few tests in MP2).", "thermal_terms": "Ideal gases at 1 bar, of rigid rotors with unscaled harmonic vibrations, each in one conformer. The entropy of modes under about 100 cm⁻¹ is damped by Grimme's formula. All the methods share these terms.", "rates": "Transition-state theory from the free reactants over each saddle, with Eckart's tunnelling. That is in series with their meeting, as hard spheres 5 Å across, and with the products' parting, by detailed balance with such a meeting (or for a single product, with its falling apart at kT/h). They're forward rates, in the limit of high pressure, with any complex in a steady state. An error of 10 kJ/mol changes one eightfold at 300 °C. The shared entropies' error can be tenfold too, and isn't in the spread."}, "known_errors": ["Against measurements on small molecules, ωB97M-V missed three of our five marks. Its reaction enthalpies are off by 7 kJ/mol on average (8%) in 27 cases with no transition metal, which passed, and by 20 (24%) in 14 with one, which missed. Its 16 rates of abstraction are off threefold on average, which passed. Its 12 other rates are off twentyfold, and their changes between like cases by 106%, which missed. The worst are its only two of transition metals: Ti(NMe2)4 with NH3 is ten million times too slow, for no known reason, and Fe(CO)4 with H2, which changes spin, 20,000 times too fast. Its 20 activation energies are off by 7 kJ/mol (42%), which missed. In that order CCSD(T), which lacks that Ti case, is off by 6%, 16%, elevenfold, eightfold and 21%. Four more cases have no calculated rate. Nearly all the rates are of silanes and germanes, and none is of Mo, W, Ru, Rh or Ir, nor of an exchange between centres, a silylation, an addition to an oxo or a transfer of O.", "In 47 random cases with a rate, most of them small, a separate search from other random starts gave one over ten times higher in 1 (2%), by 300,000 times, and over ten times lower in 2.", "DFT refines only the potential's lowest saddle for a stage, unless that fails. "], "molecules": {"VOCl3": {"spin": "singlet", "charges_e": ["V +0.45"], "dipole_D": 0.34, "symmetry_number": 3}, "H2O": {"spin": "singlet", "reacting_bonds": ["H–O 0.96 Å, order 1.00"], "dipole_D": 2.05, "symmetry_number": 2}, "V(OH)2Cl3": {"spin": "singlet", "reacting_bonds": ["V–O 1.74 Å, order 1.32", "H–O 0.97 Å, order 0.92"], "charges_e": ["V +0.45"], "dipole_D": 0.85, "symmetry_number": 2}}, "the_parted_bond_in_the_product": "H–O 3.93 Å, order 0.00", "reaction_enthalpy_at_298_K_kJ_mol": {"ωB97M-V": 81.7, "PW6B95-D3(BJ)": 70.6, "PBE0-D3(BJ)": 69.2, "r²SCAN-D4": 49.3, "CCSD(T)": 88.0, "range": "38.7 kJ/mol, 54% of their mean size", "signs": "agree"}, "of_which_zero_point_kJ_mol": 8.6, "reaction_entropy_at_298_K_J_mol_K": -154.0, "ωB97M-V_reaction_free_energy_at_1_bar_kJ_mol": {"100 °C": 139.4, "200 °C": 154.9, "300 °C": 170.2, "400 °C": 185.3}, "paths": [{"whole_spin": "singlet", "tries": 192, "path": "The lowest found. A lower one may exist.", "stages": [{"saddle_between": "the reactants' complex and the product, by descents in DFT", "imaginary_mode_cm-1": "1392i", "enthalpy_over_the_free_reactants_at_298_K_kJ_mol": {"ωB97M-V": 141.0, "PW6B95-D3(BJ)": 129.7, "PBE0-D3(BJ)": 123.8, "r²SCAN-D4": 103.1, "CCSD(T)": 143.8, "range": "40.7 kJ/mol, 32% of their mean size", "signs": "agree"}, "of_which_zero_point_kJ_mol": -0.9, "entropy_at_298_K_J_mol_K": -147.4, "parting": ["H–O 1.29 Å, order 0.34"], "forming": ["V–O 1.98 Å, order 0.81", "H–O 1.14 Å, order 0.54"], "charge_on_the_first_reactants_atoms_e": -0.06, "structure_Å": "V 0.00 0.00 0.00; Cl -0.19 -1.79 -1.16; Cl 1.77 -0.23 1.11; Cl 0.55 1.19 -1.77; O -1.27 -0.31 1.03; O -0.78 1.74 0.52; H -0.92 2.41 -0.16; H -1.51 0.81 1.02"}]}], "rates": {"°C": [100, 200, 300, 400], "log10_rate_constant_cm3_per_molecule_and_s": {"ωB97M-V": [-33.2, -29.2, -26.4, -24.5], "PW6B95-D3(BJ)": [-31.7, -27.9, -25.4, -23.6], "PBE0-D3(BJ)": [-30.8, -27.3, -24.9, -23.1], "r²SCAN-D4": [-27.9, -25.0, -23.0, -21.5], "CCSD(T)": [-33.6, -29.5, -26.7, -24.7], "range": [5.7, 4.5, 3.7, 3.2]}, "ωB97M-V_log10_chance_per_collision": [-24.0, -20.0, -17.3, -15.3], "ωB97M-V_limited_at_300_°C_by": "a saddle", "ωB97M-V_tunnelling_factor_at_the_highest_saddle": [4.3, 2.3, 1.7, 1.5]}, "doubts": ["A single product has to lose its energy in collisions, so at a reactor's low pressure the rate can be far lower, or the product may fall apart in another way."], "run_times": ["search over shapes, conformers and spins, with the learned potential OrbMol-v2, 3 runs (3 to 8 atoms): 13 to 40 s each on 4 vCPUs (AMD EPYC, Intel Xeon).", "ωB97X-D3(BJ) relaxations and vibrations, and single points in four functionals, in PySCF, 2 runs (5 to 8 atoms): 162 to 827 s each on 8 vCPUs (AMD EPYC).", "ωB97X-D3(BJ) relaxations and vibrations, and single points in four functionals, in PySCF (3 atoms): 18 s on 4 vCPUs (AMD EPYC).", "search for a reaction's path, with the learned potential OrbMol-v2, 2 runs (8 atoms): 104 to 198 s each on 16 vCPUs (AMD EPYC, Intel Xeon).", "ωB97X-D3(BJ) saddle search and vibrations, and single points in four functionals, in PySCF (8 atoms): 1,216 s on 8 vCPUs (AMD EPYC).", "CCSD(T) in a triple-zeta basis, and MP2 in that and a quadruple-zeta one, in PySCF, 2 runs (8 atoms): 1,013 to 1,132 s each on 16 vCPUs (AMD EPYC, Intel Xeon).", "CCSD(T) in a triple-zeta basis, and MP2 in that and a quadruple-zeta one, in PySCF (5 atoms): 396 s on 8 vCPUs (AMD EPYC).", "CCSD(T) in a triple-zeta basis, and MP2 in that and a quadruple-zeta one, in PySCF (3 atoms): 5 s on 4 vCPUs (AMD EPYC)."]}